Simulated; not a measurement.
{"property": "energy of a planar fault in a random alloy", "host": "Ag", "host_structure": "fcc", "alloy": "Ag(1−x)Cu(x) at x = 0.25", "fault": "midpoint of the slip by 1/6[1 1 -2] on (1 1 1)", "series": ["The midpoint of the slip by 1/6[1 1 -2] on (1 1 1) in fcc Ag(1−x)Cu(x)"], "definition": "The energy is the excess over the same cell before it slips, for each unit of area. The midpoint lies at or near the top of the slip's barrier. It's the mean over six planes, each slipped in turn, with no atoms changing places, and so with no segregation. The alloy is taken as random, in the host's structure, and needn't be stable so.", "method": "r²SCAN in our DFT code, with plane waves and PAW, in a leaning periodic cell of 72 atoms with no vacuum, and one fault in its 14 Å. The cell is a special quasirandom one of our own making, with as many guests in each plane, annealed so that their pairs, and the changes in those on slipping, are near a random alloy's. Its volume and atoms were relaxed. After each slip the atoms and the cell's height relaxed again, with each atomic plane's centre held sideways. The plane waves faded out smoothly about a cutoff of 450 eV, with Gaussian smearing of 0.2 eV, and energies are taken to zero width. It was relaxed on 3×3×2 k-points, and its energy is on 6×6×4. Our DFT code's search for lower electronic states ran on each final structure, on the coarser mesh, and included magnetic ones. PBEsol and RPBE repeated every slip as single points on r²SCAN's structures, at 360 and 360 eV. The structures were scaled by 0.988 for PBEsol and 1.026 for RPBE, which brings the pure host to that functional's own volume. As one of a random few per cent, r²SCAN's single points were repeated in VASP 6.6.1, at 520 eV and from our DFT code's moments, on the coarser mesh and with our DFT code's change to the finer one added. There is no spin–orbit coupling, and no vibration or temperature. r²SCAN took 3 such cells, from different seeds, and the energy is their mean. The other methods took the first alone, and add r²SCAN's change from that to the mean. The details below are the first's.", "known_errors": "The energy of slip hasn't been checked against measurements. Denser k-meshes moved three metallic alloys' energies by about 2 mJ/m² or less, which is up to a third of a small one. Six pure metals in this short cell were within 3 mJ/m² of their own records, which is 16% for Ag. Dilute cells from different seeds can be alike, and then understate the error. ", "fault_energy_mJ_per_m2": {"r2SCAN": 94.7, "PBEsol": 109, "RPBE": 79.1, "r2SCAN in VASP": 94.8}, "agreement": "The methods agree on the sign. They span 29.9, or 32% of their mean size.", "by_cell_r2SCAN_mJ_per_m2": [90.9, 96.6, 96.5], "by_slip_mJ_per_m2": {"r2SCAN": [96.7, 66.5, 107, 80.7, 102, 92.0], "PBEsol": [111, 82.4, 121, 94.9, 113, 108], "RPBE": [79.9, 56.0, 88.6, 66.8, 84.3, 76.3], "r2SCAN in VASP": [96.6, 67.4, 107, 81.0, 101, 92.6]}, "standard_deviation_of_single_slips_r2SCAN_mJ_per_m2": 15.0, "at_the_fault_r2SCAN": {"on_the_coarser_mesh_mJ_per_m2": 106, "expansion_along_the_normal_ang": 0.07, "bonds_across_a_plane": {"Ag–Ag": {"count": 18.8, "mean_ang": 2.911}, "Ag–Cu": {"count": 11.2, "mean_ang": 2.835}, "Cu–Cu": {"count": 1.7, "mean_ang": 2.722}}}, "before_the_slip_r2SCAN": {"a_ang": 3.992, "a_over_the_host's": 0.9725, "bonds_in_the_cell": {"Ag–Ag": {"count": 242.0, "mean_ang": 2.854}, "Ag–Cu": {"count": 164.0, "mean_ang": 2.794}, "Cu–Cu": {"count": 26.0, "mean_ang": 2.741}}, "mean_bader_charges_e": {"Cu": 0.1, "Ag": -0.03}, "cell_ang": [[8.469, -4.889, 0.0], [0.0, 9.779, 0.0], [0.0, 0.0, 13.829]], "atoms_ang": ["Cu 1.460 0.851 1.113", "Ag 2.907 3.151 1.125", "Cu 4.260 0.821 1.067", "Cu 5.623 3.222 1.158", "Ag 7.012 0.784 1.057", "Ag -0.111 8.206 1.197", "Ag 1.402 5.735 1.156", "Ag 2.774 -1.527 1.170", "Ag 4.204 5.716 1.253", "Ag 5.616 -1.598 1.147", "Ag 6.987 -4.087 1.258", "Ag 0.099 3.215 1.081", "Ag 2.864 1.561 3.418", "Ag 4.356 4.081 3.498", "Ag 5.637 1.632 3.348", "Cu 6.999 4.146 3.496", "Ag 0.002 6.517 3.453", "Ag 1.355 -0.836 3.458", "Cu 2.911 6.487 3.523", "Ag 4.232 -0.967 3.487", "Cu 5.599 -3.339 3.571", "Ag 7.063 -0.884 3.430", "Ag -0.002 1.593 3.459", "Ag 1.500 4.087 3.462", "Ag -0.035 0.022 5.826", "Ag 1.534 2.411 5.868", "Ag 2.827 -0.034 5.778", "Cu 4.262 2.482 5.756", "Ag 5.598 0.035 5.740", "Ag 6.990 2.527 5.686", "Ag -0.005 4.839 5.763", "Ag 1.495 7.266 5.738", "Ag 2.956 4.832 5.786", "Cu 4.259 -2.565 5.673", "Cu 5.672 4.921 5.710", "Ag 6.950 -2.516 5.765", "Cu 1.426 0.828 8.176", "Cu 2.825 3.227 8.169", "Ag 4.118 0.941 8.045", "Ag 5.597 3.348 7.983", "Ag 7.051 0.860 8.057", "Ag 0.037 8.239 8.106", "Ag 1.449 5.616 8.074", "Ag 2.812 -1.601 8.079", "Ag 4.299 5.717 8.015", "Ag 5.630 -1.608 8.048", "Cu 7.085 -4.081 8.042", "Ag 0.012 3.151 8.086", "Cu 2.771 1.664 10.318", "Cu 4.158 4.020 10.289", "Ag 5.559 1.692 10.349", "Ag 7.036 4.087 10.355", "Ag 0.039 6.542 10.388", "Cu 1.463 -0.730 10.345", "Ag 2.857 6.512 10.367", "Ag 4.181 -0.726 10.401", "Ag 5.671 -3.286 10.336", "Ag 7.047 -0.750 10.439", "Ag 0.082 1.556 10.364", "Ag 1.455 3.994 10.420", "Ag 0.018 0.065 12.724", "Cu 1.408 2.455 12.666", "Ag 2.792 0.108 12.669", "Ag 4.198 2.436 12.619", "Cu 5.626 0.025 12.697", "Ag 7.021 2.391 12.680", "Cu -0.002 4.866 12.672", "Ag 1.386 7.371 12.656", "Ag 2.762 4.861 12.680", "Ag 4.245 -2.390 12.687", "Ag 5.604 4.868 12.704", "Ag 7.095 -2.367 12.674"]}, "run_times": ["r²SCAN relaxation of the perfect crystal, in our DFT code (1 atoms): 11 s on 8 vCPUs (AMD EPYC).", "r²SCAN relaxation and single point of the perfect alloy, in our DFT code, 3 runs (72 atoms): 683 to 1,740 s each on 16 vCPUs (AMD EPYC, AMD EPYC 9755).", "r²SCAN relaxation and single point of the alloy, slipped on one plane, in our DFT code, 18 runs (72 atoms): 629 to 2,203 s each on 16 vCPUs (AMD EPYC, Intel Xeon).", "PBEsol search for the perfect crystal's volume, in our DFT code (1 atoms): 5 s on 8 vCPUs (AMD EPYC).", "PBEsol single points on r²SCAN's structures, in our DFT code, 7 runs (72 atoms): 225 to 568 s each on 16 vCPUs (AMD EPYC, AMD EPYC 9755, Intel Xeon, Intel Xeon 6975P-C).", "RPBE search for the perfect crystal's volume, in our DFT code (1 atoms): 6 s on 8 vCPUs (AMD EPYC).", "RPBE single points on r²SCAN's structures, in our DFT code, 7 runs (72 atoms): 247 to 610 s each on 16 vCPUs (AMD EPYC, AMD EPYC 9755, Intel Xeon)."]}